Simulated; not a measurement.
{"formula": "HfAs2O7", "space_group": "C2/c", "property": "Bader charges", "method": {"name": "r²SCAN, with Bader's analysis of the density", "program": "our DFT code", "known_error": "In our tests on over 100 crystals, our DFT code's and VASP's mean charges of an element differed by 0.01 e in the median, and by about 0.3 e at most, in perchlorates, where our DFT code's match a calculation with all the electrons."}, "notes": ["Sites are numbered by element in the order of the structure's list, and are given only where an element's atoms differ by 0.05 e or more.", "A Bader charge is not an oxidation state: in a salt it's usually smaller, and in an alloy it also counts how the atoms share the space.", "Our own script averages the atoms' charges, and gives any maximum of the density on a bond between two like atoms of a non-metal or metalloid to those atoms.", "The values leave out spin–orbit coupling.", "The remaining notes are on the crystal's structure and ground state.", "The gap in r²SCAN is typically 20 to 30% too narrow, by our tests."], "values": {"mean_charges_e": {"Hf": 2.84, "As": 2.92, "O": -1.24}, "charges_of_unlike_sites_e": {"O1": -1.19, "O2": -1.27, "O3": -1.24, "O4": -1.24}, "mean_basin_volumes_Å3": {"Hf": 9.9, "As": 7.5, "O": 16.5}}, "structure": {"cell": {"a": 7.126, "b": 8.267, "c": 9.793, "beta": 103.17}, "sites": [["Hf", "4a", 0, 0, 0], ["As", "8f", 0.1895, 0.364, 0.2012], ["O", "4e", 0, 0.4667, 0.25], ["O", "8f", 0.1037, 0.1882, 0.1315], ["O", "8f", 0.1434, 0.16, 0.6505], ["O", "8f", 0.2411, 0.017, 0.9147]], "relaxed_in": "r²SCAN", "starting_structure": "a guess, made by putting other elements into another crystal's structure, and relaxing or resizing it with learned potentials"}, "ground_state": {"method": "r²SCAN", "program": "our DFT code", "energy_above_hull_meV_per_atom": 5, "magnetic_order": "none"}, "notes_on_the_results": {"notes": ["The remaining notes are on the crystal's structure and ground state.", "The crystal lies 5 meV per atom above another structure of this formula, one built by analogy with a form of TiAs₂O₇, in space group P2_1/c."]}, "run_times": {"this_property": ["Our DFT code, r²SCAN single point with Bader charges (20 atoms, 144 k-points): 13 s on 16 vCPUs (AMD EPYC)."]}}